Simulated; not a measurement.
{"property": "nucleation of a metal on a surface: a small cluster", "metal": "W", "atoms": 2, "substrate": "W(110), with half a layer of O in threefold hollows (2×1)", "series": ["W clusters on W(110), with half a layer of O in threefold hollows (2×1), by the number of atoms", "Clusters of 2 atoms on W(110), with half a layer of O in threefold hollows (2×1), by the metal", "Clusters of 2 W atoms, by the substrate"], "slab": "The slab was cut from the bulk crystal, with 4 atomic layers. The lowest 2 are held at the bulk's places. Its cell has 72 atoms.", "method": "Plane-wave PAW DFT, with a dipole correction, a 3×3 k-mesh and 0.15 eV of Gaussian smearing, from which the energies are extrapolated to none. r²SCAN+rVV10 (cutoff 570 eV) chose the structures. RPBE (510 eV) and PBEsol (510 eV) relaxed those again wherever they give a value, with no wider search. All are on r²SCAN+rVV10's lattice. In the DFT code each final energy had a search for lower electronic states with collinear spins, which doesn't try every magnetic order. There is no spin–orbit, zero-point or thermal term, and no vibrations were calculated. The free atom is in each method's lowest state, which needn't be the real atom's.", "search": "The learned potentials PET-MAD-S v1.6.0 and PET-OMat-S v1.0.0 (with D3) and a third one relaxed 486 random, grown and altered starts, some of them as deep as the lone adatom, and any that split or came within 4.3 Å of its periodic image was dropped. r²SCAN+rVV10 at 450 eV on a 2×2 k-mesh shifted off Γ began to relax 12 of their low structures, and went on with 6, of which 2 had the full settings. A potential also chose some of the relaxations' steps, but every structure here ends on DFT's own forces (at most 0.06 eV/Å, or 0.08 in the other relaxed methods). The lone adatom was relaxed from a structure that another search had found.", "definitions": "On the learned potentials most of this metal's clusters break bonds of this surface, so flat and heaped ones aren't compared. The energies are of the lowest structure that was met by relaxing clusters onto the surface, and include any reaction, so the binding against free atoms is only a lower bound. A positive binding is a gain.", "known_errors": "This method missed our own marks against measurements. In r²SCAN+rVV10, dimers' binding on metals had a median error of 47% (0.09 eV; always guessing the measured median gives 34%), too strong in 6 of 14, with the right sign in 10 of 11 changes over 0.1 eV. Lone atoms' binding, nearly all on metals, had a median error of 26% (0.53 eV; always guessing the measured median gives 15%), too strong in 21 of 26, with the right sign in 48 of 62 changes over 0.1 eV. Whether the flat cluster of six is the lower gave the observed wetting in 50 of 59 pairs, and wrongly said 'wets' in 9 and 'does not wet' in 0, while guessing that metals alone are wetted gets 50. No nitride, silica or passivated face was among these. A search of twice the effort from another seed, on 5 random pairs of this sort, ended over 0.1 eV lower for 3 of 10 structures and as much higher for 1 (by at most 0.6 eV, or 4% of that one's binding against free atoms).", "doubts": ["Some of these results are doubtful; see the notes after them."], "energies_eV": {"binding per atom, against lone adatoms": {"r²SCAN+rVV10": 1.05, "RPBE": 0.8, "PBEsol": 1.0}, "energy per atom over the bulk metal": {"r²SCAN+rVV10": 1.28, "RPBE": 0.99, "PBEsol": 1.25}, "binding per atom, against free atoms": {"r²SCAN+rVV10": 7.07, "RPBE": 6.67, "PBEsol": 7.9}}, "agreement_on_the_sign": {"binding per atom, against lone adatoms": "all 3 methods agree"}, "structures_in_r²SCAN+rVV10": {"surface_cell_ang": [[10.95, 0.0], [-3.65, 10.32]], "lowest": {"shape": "a line", "distances_between_neighbours_ang": [2.83], "each_atom's_nearest_in_the_slab_ang": ["O 1.80, O 1.90", "O 1.91, O 2.05"], "heights_over_the_clean_slab's_highest_atom_but_H_ang": [0.9, 0.73], "slab_bonds_parted": {"O–W": 5}, "largest_move_of_a_slab_atom_but_H_ang": 2.25, "bader_charge_e": 1.82, "atoms'_Hirshfeld_moments_muB": [0.0, 0.0], "moment_of_the_cell_muB": 0.0, "work_function_eV": 4.88, "binding_within_the_cluster_lifted_off_and_frozen_eV": 2.04, "binding_of_that_frozen_cluster_to_the_slab_eV": 12.1, "distance_to_its_periodic_image_ang": 8.1, "atoms_from_its_middle_ang": ["W 0.53 -1.31 0.09", "W -0.53 1.31 -0.09"], "nearest_slab_atoms_ang": ["O 2.05 -2.27 0.26", "O -0.30 -0.05 1.24", "O -0.86 3.25 -0.66", "W -1.40 -0.03 -2.01", "W 1.37 -0.02 -1.97", "W 0.55 2.54 -2.07", "W -0.54 -2.60 -2.00", "W 2.31 -2.66 -1.74", "W -2.33 2.55 -2.01"]}}, "lone_adatom": {"binding_against_the_free_atom_eV": {"r²SCAN+rVV10": 6.02, "RPBE": 5.87, "PBEsol": 6.89}, "in_r²SCAN+rVV10": {"each_atom's_nearest_in_the_slab_ang": ["O 1.86, O 1.91"], "heights_over_the_clean_slab's_highest_atom_but_H_ang": [0.71], "slab_bonds_parted": {"O–W": 4}, "largest_move_of_a_slab_atom_but_H_ang": 1.81, "bader_charge_e": 0.99, "atoms'_Hirshfeld_moments_muB": [0.0], "moment_of_the_cell_muB": 0.0, "work_function_eV": 5.1}}, "free_atom's_unpaired_electrons": {"r²SCAN+rVV10": 6.0, "RPBE": 6.0, "PBEsol": 6.0}, "bulk_metal_cohesive_energy_eV": {"r²SCAN+rVV10": 8.35, "RPBE": 7.66, "PBEsol": 9.14}, "clean_slab_in_r²SCAN+rVV10": {"work_function_eV": 5.13}, "notes_on_the_results": {"doubts": ["On the learned potentials, bonds of the slab parted under 87% of the clusters of four that were let down on it. Such structures are many, so a lower one may well have been missed, for the lone adatom too."]}, "run_times": ["relaxations with a learned potential, and not DFT, 3 runs (73 to 74 atoms): 6 to 11 s each on one shared H100.", "search for a cluster's structures on the learned potential PET-MAD-S v1.6.0, 2 runs (73 to 74 atoms): 291 to 447 s each on 8 vCPUs (Intel Xeon).", "search for a cluster's structures on the learned potential PET-OMat-S v1.0.0, 2 runs (73 to 74 atoms): 171 to 550 s each on 8 vCPUs (AMD EPYC).", "r²SCAN+rVV10 points of a first look at a cluster, in the DFT code, 11 runs (73 to 74 atoms): 253 to 810 s each on 8 vCPUs (AMD EPYC, AMD EPYC 9755, Intel Xeon).", "r²SCAN+rVV10 points of a first look at a cluster (first steps chosen on PET-MAD-S v1.6.0, corrected to them), in the DFT code, 2 runs (73 to 74 atoms): 269 to 660 s each on 8 vCPUs (AMD EPYC, AMD EPYC 9755).", "r²SCAN+rVV10 points of a first look at a cluster (first steps chosen on PET-OMat-S v1.0.0, corrected to them), in the DFT code, 3 runs (73 to 74 atoms): 287 to 474 s each on 8 vCPUs (AMD EPYC, AMD EPYC 9755).", "r²SCAN+rVV10 points that relax a cluster (first steps chosen on PET-OMat-S v1.0.0, corrected to them), in the DFT code (74 atoms): 223 s on 8 vCPUs (AMD EPYC 9755).", "r²SCAN+rVV10 points that relax a cluster (first steps chosen on PET-MAD-S v1.6.0, corrected to them), in the DFT code (74 atoms): 266 s on 8 vCPUs (AMD EPYC 9755).", "r²SCAN+rVV10 points that relax a cluster, with the search for lower states (first steps chosen on PET-OMat-S v1.0.0, corrected to them), in the DFT code (74 atoms): 1,575 s on 16 vCPUs (Intel Xeon).", "search for a cluster's structures at the lone adatom's depth, on the learned potential PET-MAD-S v1.6.0 (74 atoms): 88 s on 16 vCPUs (Intel Xeon).", "search for a cluster's structures at the lone adatom's depth, on the learned potential PET-OMat-S v1.0.0 (74 atoms): 65 s on 16 vCPUs (Intel Xeon).", "r²SCAN+rVV10 points of a first look at a cluster (first steps chosen on PET-MAD-S v1.6.0, corrected to them), in the DFT code, 2 runs (74 atoms): 24 to 25 s each on one H100.", "r²SCAN+rVV10 points of a first look at a cluster (first steps chosen on PET-OMat-S v1.0.0, corrected to them), in the DFT code, 2 runs (74 atoms): 21 to 31 s each on one H100.", "r²SCAN+rVV10 points that relax a cluster (first steps chosen on PET-OMat-S v1.0.0, corrected to them), in the DFT code (74 atoms): 20 s on one H100.", "r²SCAN+rVV10 points that relax a cluster, with the search for lower states (first steps chosen on PET-MAD-S v1.6.0, corrected to them), in the DFT code (74 atoms): 49 s on one H100.", "RPBE points that relax a cluster, with the search for lower states (first steps chosen on PET-MAD-S v1.6.0, corrected to them), in the DFT code (74 atoms): 30 s on one H100.", "PBEsol points that relax a cluster, with the search for lower states (first steps chosen on PET-MAD-S v1.6.0, corrected to them), in the DFT code (74 atoms): 44 s on one H100.", "r²SCAN+rVV10 single points of a cluster lifted off its slab, with the search for lower states, in the DFT code (2 atoms): 14 s on one H100.", "r²SCAN+rVV10 relaxation of a clean slab (72 atoms): 1,632 s on 16 vCPUs (Intel Xeon).", "test of whether clusters break a slab's bonds, on the learned potential PET-MAD-S v1.6.0 (76 atoms): 255 s on 4 vCPUs (Intel Xeon).", "test of whether clusters break a slab's bonds, on the learned potential PET-OMat-S v1.0.0 (76 atoms): 119 s on 4 vCPUs (Intel Xeon).", "drawing of a cluster's random starts, 5 runs (73 to 75 atoms): 3 to 4 s each on 4 vCPUs (Intel Xeon).", "r²SCAN+rVV10 points that relax a cluster, with the search for lower states, in the DFT code (73 atoms): 954 s on 16 vCPUs (AMD EPYC).", "RPBE relaxation of a clean slab, 2 runs (72 atoms): 111 to 597 s each on 16 vCPUs (Intel Xeon).", "RPBE points that relax a cluster, with the search for lower states, in the DFT code (73 atoms): 585 s on 16 vCPUs (Intel Xeon 6975P-C).", "PBEsol relaxation of a clean slab, 2 runs (72 atoms): 80 to 734 s each on 16 vCPUs (AMD EPYC, Intel Xeon).", "PBEsol points that relax a cluster, with the search for lower states, in the DFT code (73 atoms): 818 s on 16 vCPUs (AMD EPYC 9755).", "r²SCAN+rVV10 points that relax a cluster, with the search for lower states, in the DFT code (73 atoms): 45 s on one H100.", "RPBE points that relax a cluster, with the search for lower states, in the DFT code (73 atoms): 39 s on one H100.", "PBEsol points that relax a cluster, with the search for lower states, in the DFT code (73 atoms): 34 s on one H100.", "r²SCAN+rVV10 single point of a clean slab, with the search for lower states, in the DFT code (72 atoms): 975 s on 16 vCPUs (AMD EPYC).", "r²SCAN+rVV10 states of a free atom in the DFT code (1 atoms): 43 s on 8 vCPUs (AMD EPYC).", "r²SCAN+rVV10 relaxation of a bulk metal in the DFT code (1 atoms): 11 s on 8 vCPUs (AMD EPYC).", "RPBE single point of a clean slab, with the search for lower states, in the DFT code (72 atoms): 310 s on 16 vCPUs (AMD EPYC).", "RPBE states of a free atom in the DFT code (1 atoms): 16 s on 8 vCPUs (AMD EPYC).", "RPBE relaxation of a bulk metal in the DFT code (1 atoms): 8 s on 8 vCPUs (AMD EPYC).", "PBEsol single point of a clean slab, with the search for lower states, in the DFT code (72 atoms): 642 s on 16 vCPUs (AMD EPYC).", "PBEsol states of a free atom in the DFT code (1 atoms): 14 s on 8 vCPUs (AMD EPYC).", "PBEsol relaxation of a bulk metal in the DFT code (1 atoms): 8 s on 8 vCPUs (AMD EPYC)."]}